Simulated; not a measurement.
{"formula": "Nb5Ga2As", "space_group": "I4/mcm", "property": "Bader charges", "method": {"name": "r²SCAN, with Bader's analysis of the density", "program": "our DFT code", "known_error": "In our tests on over 100 crystals, our DFT code's and VASP's mean charges of an element differed by 0.01 e in the median, and by about 0.3 e at most, in perchlorates, where our DFT code's match a calculation with all the electrons."}, "notes": ["Sites are numbered by element in the order of the structure's list, and are given only where an element's atoms differ by 0.05 e or more.", "A Bader charge is not an oxidation state: in a salt it's usually smaller, and in an alloy it also counts how the atoms share the space.", "Our own script averages the atoms' charges, and gives any maximum of the density on a bond between two like atoms of a non-metal or metalloid to those atoms.", "Electrons between the atoms, as in an electride, count as an atom's unless the density has a maximum there."], "structure": {"cell": {"a": 6.678, "c": 12.027}, "sites": [["Nb", "4c", 0, 0, 0], ["Nb", "16l", 0.1656, 0.6656, 0.1523], ["Ga", "8h", 0.3691, 0.8691, 0], ["As", "4a", 0, 0, 0.25]], "relaxed_in": "r²SCAN", "starting_structure": "a guess, made by putting other elements into another crystal's structure, and relaxing or resizing it with learned potentials"}, "values": {"mean_charges_e": {"Nb": 0.68, "Ga": -0.99, "As": -1.43}, "charges_of_unlike_sites_e": {"Nb1": 0.63, "Nb2": 0.7}, "mean_basin_volumes_Å3": {"Nb": 16.2, "Ga": 16.3, "As": 20.3}}, "ground_state": {"method": "r²SCAN", "program": "our DFT code", "energy_above_hull_meV_per_atom": 0, "magnetic_order": "none"}, "run_times": {"this_property": ["Our DFT code, r²SCAN single point with Bader charges (16 atoms, 392 k-points): 59 s on 4 vCPUs (AMD EPYC)."]}}